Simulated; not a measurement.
{"film": "amorphous In–Ga–Zn oxide (In:Ga:Zn = 2:1:1)", "defect": "an oxygen vacancy", "series": "Oxygen vacancies in amorphous In–Ga–Zn oxide (In:Ga:Zn = 2:1:1), from site to site", "method": "Plane-wave PAW DFT in our DFT code, at the one k-point (¼, ¼, ¼) and at the film's own fixed lattice. r²SCAN found the structures, with the middle of a smooth cutoff at 330 eV in the searches and then at 540 eV. HSE06, DD-PBE0 and HISS are single points at those structures, at 510 eV. DD-PBE0 has 1/ε∞ = 0.267 of exact exchange, by the film's calculated ε∞, and HISS is a double range-separated hybrid. An even number of electrons was relaxed without spin, and then tested for a lower magnetic state in r²SCAN, but in the hybrids only at saddles with a narrow gap. \"HSE06, relaxed\" is no single point, but has each structure converged again in HSE06. At each charge DFT relaxed starting structures about the site, and for a full shell that stayed there a learned potential proposed more. The lowest form at the site was taken, which needn't be the lowest in the cell. Where hops were searched, it then settled, step by step, into any lower minimum that it reaches with its electrons kept, either over less than 0.2 eV or, if that minimum is no hop away, by a way no higher than its lowest hop. Values are for the settled form unless they say otherwise. A vacancy lies at that O site of the perfect film which is left over when all O are matched to those by the least movement, so it can move while trapped electrons stay on some of the same metals. An ionised one often settles at another site, and its main level then includes that move. Annealing, which wasn't done, would let an ionised one find lower sites and the glass close up further about it, and so raise its levels. A hop moves an O or H by over 1.5 Å to another site, or changes what an H is bonded to. It keeps any trapped electrons at every minimum and saddle on its way, and in r²SCAN has a barrier back of at least 0.15 eV. Its barrier is r²SCAN's highest saddle over the start, with no zero-point energy or correction for images. Where it has several, those within 0.1 eV of that one were tested too, and some lower ones, as where its prefactor is large. Its rate adds the waiting time over any of them that lengthens the wait by a quarter or more in some method. An untested one may still be the slowest. A rate is along that one way, and counts no time in any minimum but the start. A hop's end may fall further. A single hop may be undone, so these aren't the activation energies of diffusion. Climbing-image nudged elastic bands (NEBs) ran towards the likeliest neighbouring minima. A saddle was sought at each hump, and any that converged was relaxed down both sides, until saddles, or NEBs with no hump, joined the two ends, or a few rounds had run. The lowest hops found are given, with each sort of end in turn. Rates are from harmonic transition-state theory with quantum modes and no thermal expansion, times Skodje and Truhlar's tunnelling factor for a parabolic barrier. A prefactor is one saddle's rate divided by exp(−barrier/kT), so it includes the zero-point energy, which the barrier leaves out. Every method's rate has r²SCAN's prefactor, in which any other mode within 15 cm⁻¹ of zero counts as 15. The modes are the whole cell's, at the lower cutoff. Structures and charges are r²SCAN's. In, Ga and Zn count as bonded to O within 2.65, 2.35 and 2.5 Å, and to H within 2.45, 2.2 and 2.25. A bond to O is broken or made if it passes that by 0.15 Å on both sides. Coordinates are in Å from the O, the vacant site, the H or the middle of two H.", "film's_making": "The film is modelled by 8 cubic, periodic and stoichiometric cells of 171 atoms, with no surface and no hydrogen of their own. A learned potential cooled each from a melt, at 10 K/ps from 1,900 to 700 K, at no pressure. r²SCAN relaxed the cells to zero pressure, though a cube keeps a shear stress of about 1 GPa, and aged them: it put a vacancy (neutral, and +2) or a proton at each O, or a hydride beside each metal atom, relaxed, undid that and relaxed again, and kept any form that was over 0.04 eV lower with no O–O or metal–metal bond. A wider search can still find lower ones. A sputtered or ALD film isn't made so, and its structure may differ.", "known_errors": "At 34 sites r²SCAN's search was repeated with twice the effort and another seed. Of their 50 lowest barriers, 37 stayed within 0.05 eV. The rest moved by a median of 24%, and three several-fold, mostly as the defect began in another form. At the full cutoff and with opposite finite differences, 12 hops' r²SCAN prefactors moved by 0.08 of a decade (root mean square; 20%), but the harmonic approximation itself wasn't tested. Converged again in cells eight times as large, in r²SCAN at the lower cutoff, 61 barriers moved by 0.10 eV (root mean square; 12% of their mean), and most where the defect rearranges the film widely. Nine more had saddles whose filled level lay over r²SCAN's conduction edge or within 0.3 eV of it, and at least four of those ionised. Even with their electrons kept at the defect, the nine fell by 25% on average (17% in HSE06 at those structures), and two by over 75%. At the same structures, 31 r²SCAN barriers differed in VASP by 0.05 eV (root mean square; 6%). Against the RPA at the same structures, 36 barriers of defects with H were on average 12% lower in r²SCAN, and 7 to 8% in HSE06 and DD-PBE0, while HISS's scattered by 12%. For 24 of bare vacancies, the root mean square difference was 5% in HSE06 and DD-PBE0, 10% in r²SCAN and 14% in HISS. ", "lab_check": "We found no measured barrier or rate that is known to be this defect's, so these values are unchecked. Models of films' anneals and transistors' drift that were built on like calculations have missed their tests against measurements.", "cell": {"atoms": "In36 Ga18 Zn18 O99", "side_Å": 13.07, "film's_density_g/cm³": 6.1}, "site": "cell 1, site 106 (In4), an O that was chosen at random, apart from its cell's others", "charges": [{"charge": "+2", "start": {"vacant_O_site_in_the_perfect_film": {"its_metals_(and_how_many_O_each_has)": "In at 2.10 Å (5 O), In at 2.17 Å (6 O), In at 2.19 Å (6 O), In at 2.38 Å (5 O)", "Bader_charge_e": -1.3, "electron's_potential_energy_over_the_mean_at_O_eV": -0.39}}, "search": "13 relaxations at neighbouring places, 36 NEBs and 43 saddles", "hops": [{"hop": "the vacancy moves", "saddles_on_the_way": 2, "film's_change": {"furthest_move": "O by 1.67 Å", "move_over_0.5_Å": "1 O, 1 Ga, 1 In and 2 Zn", "bonds_broken": "1 Ga–O and 2 Zn–O", "bonds_made": "2 In–O and 2 Zn–O"}, "saddle": {"its_unstable_mode_moves_most": "O", "moving_O's_metals": "In at 2.05 Å (4 O), In at 2.09 Å (5 O)", "atoms_within_3.5_Å_of_the_moving_O_xyz": "O 0.00 0.00 0.00; In -0.86 0.99 1.57; In -0.20 -1.92 -0.79; Ga 2.26 1.07 0.92; In -2.33 0.56 -1.25; O -2.10 1.98 0.24; O 0.96 1.84 2.08; O 0.78 -2.79 0.84; O -1.85 -1.36 -2.02; O 0.91 -1.50 -2.59; O -0.84 1.12 -2.81; O 2.81 -0.42 1.86; In 0.58 2.57 -2.25; O 1.59 3.06 -0.45", "imaginary_wavenumber_cm⁻¹": 122}, "end": {"metals_about_the_emptied_site": "In3Ga"}, "end_over_the_start_eV": {"r²SCAN": -0.11, "HSE06": -0.09, "DD-PBE0": -0.09, "HISS": -0.11}, "barrier_eV": {"r²SCAN": 0.32, "HSE06": 0.34, "DD-PBE0": 0.35, "HISS": 0.45, "HSE06, relaxed": 0.34}, "barrier's_range_across_methods": {"eV": 0.14, "percent_of_their_mean": 38}, "zero-point_change_eV": -0.02, "rates": {"100 °C": {"prefactor_THz": 13.0, "log10_of_the_rate_per_second": {"r²SCAN": 8.8, "HSE06": 8.5, "DD-PBE0": 8.3, "HISS": 7.0, "HSE06, relaxed": 8.6}, "range_in_decades": 1.8}, "250 °C": {"prefactor_THz": 12.0, "log10_of_the_rate_per_second": {"r²SCAN": 10.0, "HSE06": 9.8, "DD-PBE0": 9.7, "HISS": 8.7, "HSE06, relaxed": 9.8}, "range_in_decades": 1.3}, "400 °C": {"prefactor_THz": 12.0, "log10_of_the_rate_per_second": {"r²SCAN": 10.7, "HSE06": 10.5, "DD-PBE0": 10.4, "HISS": 9.7, "HSE06, relaxed": 10.6}, "range_in_decades": 1.0}}, "notes": ["At the end, relaxing in HSE06 led to another structure, with a move of 0.7 Å, so that has no value."]}, {"hop": "the vacancy moves", "saddles_on_the_way": 2, "film's_change": {"furthest_move": "O by 2.32 Å", "move_over_0.5_Å": "13 O, 3 In, 2 Zn and 1 Ga", "bonds_broken": "6 In–O, 2 Ga–O and 5 Zn–O", "bonds_made": "7 In–O, 2 Ga–O and 4 Zn–O"}, "saddle": {"its_unstable_mode_moves_most": "O", "moving_O's_metals": "In at 2.03 Å (5 O), Ga at 2.11 Å (5 O), In at 2.15 Å (5 O)", "atoms_within_3.5_Å_of_the_moving_O_xyz": "O 0.00 0.00 0.00; In -0.37 0.17 -1.99; Ga 2.10 -0.13 0.21; In -0.53 -1.01 1.82; O 1.54 -0.89 1.92; O 0.22 2.37 -1.45; In -1.08 2.64 0.31; O 2.45 1.60 0.70; O 2.52 0.05 -1.67; O -0.63 -2.93 0.86; In -0.01 -3.27 -1.03; O -3.14 -1.22 -0.73; O -2.40 1.85 1.75", "imaginary_wavenumber_cm⁻¹": 89}, "end": {"metals_about_the_emptied_site": "InGaZn"}, "end_over_the_start_eV": {"r²SCAN": -1.19, "HSE06": -1.31, "DD-PBE0": -1.34, "HISS": -1.6, "HSE06, relaxed": -1.31}, "barrier_eV": {"r²SCAN": 0.43, "HSE06": 0.45, "DD-PBE0": 0.46, "HISS": 0.52, "HSE06, relaxed": 0.45}, "barrier's_range_across_methods": {"eV": 0.1, "percent_of_their_mean": 21}, "zero-point_change_eV": -0.03, "rates": {"100 °C": {"prefactor_THz": 14.0, "log10_of_the_rate_per_second": {"r²SCAN": 7.4, "HSE06": 7.1, "DD-PBE0": 7.0, "HISS": 6.1, "HSE06, relaxed": 7.1}, "range_in_decades": 1.3}, "250 °C": {"prefactor_THz": 13.0, "log10_of_the_rate_per_second": {"r²SCAN": 9.0, "HSE06": 8.8, "DD-PBE0": 8.7, "HISS": 8.1, "HSE06, relaxed": 8.8}, "range_in_decades": 0.9}, "400 °C": {"prefactor_THz": 12.0, "log10_of_the_rate_per_second": {"r²SCAN": 9.9, "HSE06": 9.8, "DD-PBE0": 9.7, "HISS": 9.2, "HSE06, relaxed": 9.7}, "range_in_decades": 0.7}}}, {"hop": "the vacancy moves", "saddles_on_the_way": 4, "at_the_highest": "a rearrangement on the way", "film's_change": {"furthest_move": "O by 3.08 Å", "move_over_0.5_Å": "32 O, 10 In, 8 Zn and 6 Ga", "bonds_broken": "15 In–O, 1 Ga–O and 7 Zn–O", "bonds_made": "11 In–O, 2 Ga–O and 8 Zn–O"}, "saddle": {"its_unstable_mode_moves_most": "O", "moving_O's_metals": "Ga at 1.81 Å (4 O), In at 2.04 Å (5 O)", "atoms_within_3.5_Å_of_the_moving_O_xyz": "O 0.00 0.00 0.00; Ga -0.85 0.02 1.60; In 1.08 0.55 -1.64; O -2.46 0.99 1.41; In 0.11 3.00 0.13; O 0.35 0.39 3.03; O -1.67 -1.59 2.16; O 1.46 2.41 1.46; O -0.35 0.87 -3.04; O 2.94 1.04 -0.93; In -1.63 -2.74 -1.42", "imaginary_wavenumber_cm⁻¹": 107}, "end": {"metals_about_the_emptied_site": "In2Zn"}, "end_over_the_start_eV": {"r²SCAN": -0.58, "HSE06": -0.71, "DD-PBE0": -0.75, "HISS": -1.06, "HSE06, relaxed": -0.69}, "barrier_eV": {"r²SCAN": 0.54, "HSE06": 0.48, "DD-PBE0": 0.46, "HISS": 0.37, "HSE06, relaxed": 0.48}, "barrier's_range_across_methods": {"eV": 0.17, "percent_of_their_mean": 36}, "zero-point_change_eV": 0.0, "other_saddles_that_slow_it": [{"over_r²SCAN's_highest_eV": {"r²SCAN": -0.01, "HSE06": 0.0, "DD-PBE0": -0.02, "HISS": -0.09}, "imaginary_wavenumber_cm⁻¹": 52, "zero-point_change_eV": 0.03, "prefactor_THz": {"100 °C": 4.7, "250 °C": 6.2, "400 °C": 7.1}}, {"over_r²SCAN's_highest_eV": {"r²SCAN": -0.02, "HSE06": 0.01, "DD-PBE0": 0.0, "HISS": -0.03}, "imaginary_wavenumber_cm⁻¹": 98, "zero-point_change_eV": 0.01, "prefactor_THz": {"100 °C": 15.0, "250 °C": 19.0, "400 °C": 20.0}}, {"over_r²SCAN's_highest_eV": {"r²SCAN": -0.06, "HSE06": -0.01, "DD-PBE0": -0.04, "HISS": -0.13}, "imaginary_wavenumber_cm⁻¹": 130, "zero-point_change_eV": 0.07, "prefactor_THz": {"100 °C": 0.09, "250 °C": 0.14, "400 °C": 0.16}}], "rates": {"100 °C": {"prefactor_THz": 26.0, "log10_of_the_rate_per_second": {"r²SCAN": 4.5, "HSE06": 4.7, "DD-PBE0": 5.2, "HISS": 7.6, "HSE06, relaxed": 4.6}, "range_in_decades": 3.1}, "250 °C": {"prefactor_THz": 31.0, "log10_of_the_rate_per_second": {"r²SCAN": 6.5, "HSE06": 6.7, "DD-PBE0": 7.0, "HISS": 8.7, "HSE06, relaxed": 6.6}, "range_in_decades": 2.2}, "400 °C": {"prefactor_THz": 33.0, "log10_of_the_rate_per_second": {"r²SCAN": 7.6, "HSE06": 7.7, "DD-PBE0": 8.0, "HISS": 9.3, "HSE06, relaxed": 7.7}, "range_in_decades": 1.7}}, "notes": ["Its rates count the other saddles given too, while the barrier and the prefactor beside them are those of r²SCAN's highest alone. A height over it is from single points at both saddles, as the search left them, with spin tested only at a narrow gap. Relaxed HSE06 takes HSE06's."]}]}, {"charge": "0", "start": {"vacant_O_site_in_the_perfect_film": {"its_metals_(and_how_many_O_each_has)": "In at 2.10 Å (5 O), In at 2.17 Å (6 O), In at 2.19 Å (6 O), In at 2.38 Å (5 O)", "Bader_charge_e": -1.3, "electron's_potential_energy_over_the_mean_at_O_eV": -0.39}, "trapped_electrons": {"of_the_highest_filled_level": "In with 4 O has 20% (and gains 0.69 e), In with 4 O has 13% (and gains 0.45 e)", "closest_of_those_metals": "In–In at 2.98 Å, against 3.65 in the perfect film"}}, "search": "14 relaxations at neighbouring places, 13 NEBs and 15 saddles", "ionising": "It can give electrons to the conduction band. In r²SCAN the lowest such way found has its top 0.89 eV over the start. That is only an upper bound, and has no rate, since the band lies well over its true edge at this k-point. That way is lower than any hop that was found at this charge, so in r²SCAN it would probably ionise first.", "hops": [{"hop": "the vacancy moves", "saddles_on_the_way": 1, "film's_change": {"furthest_move": "O by 2.62 Å", "move_over_0.5_Å": "1 O and 1 In", "bonds_broken": "2 In–O and 1 Ga–O", "bonds_made": "2 In–O"}, "saddle": {"its_unstable_mode_moves_most": "O", "moving_O's_metals": "In at 2.03 Å (5 O), In at 2.09 Å (5 O), In at 2.35 Å (5 O)", "atoms_within_3.5_Å_of_the_moving_O_xyz": "O 0.00 0.00 0.00; In 0.16 0.12 -2.02; In -0.30 -1.24 1.66; In -0.95 2.11 0.41; Ga 2.60 -0.44 0.17; O 0.64 2.14 -1.59; O 1.81 -1.16 1.73; In -3.13 0.07 0.40; O 2.83 1.30 0.64; O 2.71 -0.24 -1.71; O -0.32 -3.17 0.75; O -2.86 -1.61 -0.88; Ga 2.08 2.73 -0.40; O 0.75 3.29 0.88", "imaginary_wavenumber_cm⁻¹": 144}, "end": {"trapped_electrons": {"of_the_highest_filled_level": "In with 4 O has 21% (and gains 0.64 e), In with 3 O has 14% (and gains 0.48 e)", "closest_of_those_metals": "In–In at 2.84 Å, against 3.60 in the perfect film"}, "metals_about_the_emptied_site": "In3Ga"}, "end_over_the_start_eV": {"r²SCAN": -0.58, "HSE06": -0.59, "DD-PBE0": -0.6, "HISS": -0.66, "HSE06, relaxed": -0.58}, "barrier_eV": {"r²SCAN": 1.06, "HSE06": 1.24, "DD-PBE0": 1.29, "HISS": 1.54, "HSE06, relaxed": 1.22}, "barrier's_range_across_methods": {"eV": 0.47, "percent_of_their_mean": 37}, "zero-point_change_eV": -0.08, "rates": {"100 °C": {"prefactor_THz": 230.0, "log10_of_the_rate_per_second": {"HSE06": -2.4, "DD-PBE0": -3.1, "HISS": -6.4, "HSE06, relaxed": -2.1}, "range_in_decades": 4.3}, "250 °C": {"prefactor_THz": 170.0, "log10_of_the_rate_per_second": {"HSE06": 2.3, "DD-PBE0": 1.8, "HISS": -0.6, "HSE06, relaxed": 2.5}, "range_in_decades": 3.1}, "400 °C": {"prefactor_THz": 150.0, "log10_of_the_rate_per_second": {"HSE06": 4.9, "DD-PBE0": 4.5, "HISS": 2.7, "HSE06, relaxed": 5.1}, "range_in_decades": 2.4}}, "notes": ["At the saddle, in r²SCAN, the highest filled level lies over the conduction edge or within 0.3 eV of it, so in a larger cell the band may take its electrons."]}]}], "note_on_the_runs": "A run of rough relaxations has up to four, with the time of all and the steps of the longest.", "run_times": ["rough r²SCAN relaxations of a search, in our DFT code, 8 runs (170 atoms): 85 to 380 s each on 8 vCPUs (AMD EPYC).", "rough r²SCAN bands, with their saddles and descents, in our DFT code, 49 runs (170 atoms): 119 to 1,650 s each on 8 vCPUs (AMD EPYC).", "r²SCAN saddle search and single point, in our DFT code, 5 runs (170 atoms): 234 to 499 s each on 8 vCPUs (AMD EPYC).", "single points in HSE06, DD-PBE0, HISS, with the search for lower states, in our DFT code, 8 runs (170 atoms): 38 to 115 s each on one H200.", "HSE06 saddle search and single point, in our DFT code, 4 runs (170 atoms): 26 to 34 s each on one H200.", "r²SCAN relaxation and single point, in our DFT code, 4 runs (170 atoms): 191 to 250 s each on 8 vCPUs (AMD EPYC).", "HSE06 relaxation and single point, in our DFT code, 4 runs (170 atoms): 24 to 28 s each on one H200.", "the whole cell's rough r²SCAN force constants, by finite differences, in our DFT code, 6 runs (170 atoms): 195 to 240 s each on one H200.", "the whole cell's rough r²SCAN force constants, by finite differences, in our DFT code, 3 runs (170 atoms): 204 to 213 s each on one H100.", "single points in r²SCAN, HSE06, DD-PBE0, HISS, with the search for lower states, in our DFT code, 4 runs (170 atoms): 40 to 49 s each on one H100."]}